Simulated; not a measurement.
{"film": "amorphous In–Sn–Zn oxide (In:Sn:Zn = 1:1:1)", "defect": "one H in an oxygen vacancy", "series": "Single H atoms in oxygen vacancies in amorphous In–Sn–Zn oxide (In:Sn:Zn = 1:1:1), from site to site", "method": "Plane-wave PAW DFT in our DFT code, at the one k-point (¼, ¼, ¼) and at the film's own fixed lattice. r²SCAN found the structures, with the middle of a smooth cutoff at 330 eV in the searches and then at 540 eV. HSE06, DD-PBE0 and HISS are single points at those structures, at 510 eV. DD-PBE0 has 1/ε∞ = 0.256 of exact exchange, by the film's calculated ε∞, and HISS is a double range-separated hybrid. An even number of electrons was relaxed without spin, and then tested for a lower magnetic state in r²SCAN, but in the hybrids only at saddles with a narrow gap. \"HSE06, relaxed\" is no single point, but has each structure converged again in HSE06. At each charge DFT relaxed starting structures about the site, and for a full shell that stayed there a learned potential proposed more. The lowest form at the site was taken, which needn't be the lowest in the cell. Where hops were searched, it then settled, step by step, into any lower minimum that it reaches with its electrons kept, either over less than 0.2 eV or, if that minimum is no hop away, by a way no higher than its lowest hop. Values are for the settled form unless they say otherwise. Only forms with the H on metal were searched, and a hydroxyl beside trapped electrons may lie lower, as one did by 1.1 eV in r²SCAN in a cell of amorphous SnO₂. Further electrons count as the defect's if a metal within 4.2 Å of the H has a good share of them, so their trap may be a new bond beside it. Some starts at −1 moved metals, an O or the H by 1 to 3 Å to make room for one, and how fast such a form arises is unknown. The learned potential followed up only the first round of those starts, and only where that gave a new or lower form. A hop moves an O or H by over 1.5 Å to another site, or changes what an H is bonded to. It keeps any trapped electrons at every minimum and saddle on its way, and in r²SCAN has a barrier back of at least 0.15 eV. Its barrier is r²SCAN's highest saddle over the start, with no zero-point energy or correction for images. Where it has several, those within 0.1 eV of that one were tested too, and some lower ones, as where its prefactor is large. Its rate adds the waiting time over any of them that lengthens the wait by a quarter or more in some method. An untested one may still be the slowest. A rate is along that one way, and counts no time in any minimum but the start. A hop's end may fall further. A single hop may be undone, so these aren't the activation energies of diffusion. Climbing-image nudged elastic bands (NEBs) ran towards the likeliest neighbouring minima. A saddle was sought at each hump, and any that converged was relaxed down both sides, until saddles, or NEBs with no hump, joined the two ends, or a few rounds had run. The lowest hops found are given, with each sort of end in turn. Rates are from harmonic transition-state theory with quantum modes and no thermal expansion, times Skodje and Truhlar's tunnelling factor for a parabolic barrier. A prefactor is one saddle's rate divided by exp(−barrier/kT), so it includes the zero-point energy, which the barrier leaves out. Every method's rate has r²SCAN's prefactor, in which any other mode within 15 cm⁻¹ of zero counts as 15. The modes are the whole cell's, at the lower cutoff. Structures and charges are r²SCAN's. A metal counts as bonded to O and to H within 2.65 and 2.45 Å for In, 2.6 and 2.35 Å for Sn and 2.5 and 2.25 Å for Zn. A bond to O is broken or made if it passes that by 0.15 Å on both sides. Coordinates are in Å from the O, the vacant site, the H or the middle of two H.", "film's_making": "The film is modelled by 6 cubic and periodic cells of 150 atoms, with no surface and no hydrogen of their own. They're fully oxidised (In at +3, Sn at +4, Zn at +2), so no cation dopes them, and they have no carriers. A learned potential cooled each from a melt, at 30 K/ps from 1,900 to 700 K, at no pressure. Its cations began mixed at random, and cells so small can't show whether they would separate. 1 more of this film's cells was dropped for beginning to crystallise. r²SCAN relaxed the cells to zero pressure, though a cube keeps a shear stress, mostly of 1 to 2 GPa, and aged them: it put a vacancy (neutral, and +2) or a proton at each O, or a hydride beside each metal atom, relaxed, undid that and relaxed again, and kept forms that were over 0.04 eV lower with no O–O or metal–metal bond. A wider search can still find lower ones. A sputtered or ALD film isn't made so, and its structure may differ.", "known_errors": "A random sample of defects was repeated, across some tens of amorphous oxides of In or Sn with various other cations. At the same structures, 55 r²SCAN barriers differed in VASP by 0.04 eV (root mean square; 5% of their mean). Against the RPA at the same structures, 227 barriers differed by 14% of their mean in r²SCAN, 8% in HSE06, 7% in DD-PBE0 and 18% in HISS (root mean squares). On average r²SCAN's were 7% lower, and HISS's 7% higher. The following tests are of the same methods in amorphous In–Ga–Zn oxides, and not in this film. At 34 sites r²SCAN's search was repeated with twice the effort and another seed. Of their 50 lowest barriers, 37 stayed within 0.05 eV. The rest moved by a median of 24%, and three several-fold, mostly as the defect began in another form. At the full cutoff and with opposite finite differences, 12 hops' r²SCAN prefactors moved by 0.08 of a decade (root mean square; 20%), but the harmonic approximation itself wasn't tested. Converged again in cells eight times as large, in r²SCAN at the lower cutoff, 61 barriers moved by 0.10 eV (root mean square; 12% of their mean), and most where the defect rearranges the film widely. Nine more had saddles whose filled level lay over r²SCAN's conduction edge or within 0.3 eV of it, and at least four of those ionised. Even with their electrons kept at the defect, the nine fell by 25% on average (17% in HSE06 at those structures), and two by over 75%.", "lab_check": "Nothing that this method gives for defects in this film has been checked against measurements. Against six measured amorphous oxides with Sn or Mg, HSE06's gaps were on average 31% too narrow, and HISS's and DD-PBE0's 12 and 15% off (root mean squares). What follows is of the same method in oxides of In, Ga and Zn alone. We found no measured barrier or rate that is known to be this defect's, so these values are unchecked. Models of films' anneals and transistors' drift that were built on like calculations have missed their tests against measurements.", "cell": {"atoms": "In20 Sn20 Zn20 O90", "side_Å": 12.36, "film's_density_g/cm³": 6.49}, "site": "cell 3, site 132 (InSn2), an O that was chosen at random, apart from its cell's others", "charges": [{"charge": "+1", "start": {"vacant_O_site_in_the_perfect_film": {"its_metals_(and_how_many_O_each_has)": "Sn at 2.00 Å (6 O), Sn at 2.00 Å (6 O), In at 2.15 Å (6 O)", "Bader_charge_e": -1.3, "electron's_potential_energy_over_the_mean_at_O_eV": -0.15}, "hydrogen_is": "H on metal", "hydrogen": [{"nearest_O_Å": 2.595, "its_metals": "Sn at 1.91 Å (5 O), Sn at 1.99 Å (5 O)", "Bader_charge_e": -0.47}]}, "search": "36 relaxations at neighbouring places, 19 NEBs and 24 saddles", "hops": [{"hop": "from H on metal to a hydroxyl", "saddles_on_the_way": 1, "H_moves_Å": [1.76], "film's_change": {"furthest_move": "Sn by 0.25 Å"}, "saddle": {"its_unstable_mode_moves_most": "H", "hydrogen": [{"nearest_O_Å": 1.443, "next_O_Å": 2.42, "between_those_O_Å": 2.52, "nearest_O's_metals": "Zn at 1.91 Å (4 O), Sn at 2.05 Å (6 O), In at 2.11 Å (6 O)", "its_metals": "Sn at 2.10 Å (5 O), Sn at 2.15 Å (5 O)", "Bader_charge_e": -0.1}], "atoms_within_3.5_Å_of_the_moving_H_xyz": "H 0.00 0.00 0.00; O 1.29 -0.26 0.59; Sn -0.90 1.79 0.66; Sn -1.08 -1.32 -1.30; O 1.06 2.18 -0.02; Zn 2.27 0.66 -0.77; O -0.86 -2.32 0.64; O -0.39 0.51 2.51; O 0.93 -2.00 -1.47; In 1.45 -2.36 0.59; In -2.05 -0.91 1.90; Sn 1.72 0.29 2.52; O -2.72 0.95 1.13; O -1.03 -0.29 -3.06; In -1.20 1.77 -2.68; O -3.18 -1.01 -1.03", "imaginary_wavenumber_cm⁻¹": 1320}, "end": {"hydrogen_is": "a hydroxyl", "hydrogen": [{"nearest_O_Å": 0.978, "next_O_Å": 2.31, "between_those_O_Å": 2.55, "nearest_O's_metals": "Zn at 1.96 Å (4 O), Sn at 2.08 Å (6 O), In at 2.16 Å (6 O)", "Bader_charge_e": 0.52}], "trapped_electrons": {"of_the_highest_filled_level": "Sn with 5 O has 13% (and gains 0.74 e), Sn with 5 O has 9% (and gains 0.44 e)", "closest_of_those_metals": "Sn–Sn at 3.54 Å, against 3.87 in the perfect film"}}, "end_over_the_start_eV": {"r²SCAN": 0.07, "HSE06": 0.0, "DD-PBE0": 0.02, "HISS": 0.22, "HSE06, relaxed": -0.02}, "barrier_eV": {"r²SCAN": 0.87, "HSE06": 0.92, "DD-PBE0": 0.94, "HISS": 1.17, "HSE06, relaxed": 0.92}, "barrier's_range_across_methods": {"eV": 0.29, "percent_of_their_mean": 31}, "zero-point_change_eV": -0.07, "rates": {"100 °C": {"prefactor_THz": 460.0, "log10_of_the_rate_per_second": {"r²SCAN": 2.9, "HSE06": 2.3, "DD-PBE0": 2.0, "HISS": -1.1, "HSE06, relaxed": 2.3}, "range_in_decades": 4.0, "H's_rate_over_D's": 4.0}, "250 °C": {"prefactor_THz": 140.0, "log10_of_the_rate_per_second": {"r²SCAN": 5.7, "HSE06": 5.3, "DD-PBE0": 5.1, "HISS": 2.9, "HSE06, relaxed": 5.3}, "range_in_decades": 2.8, "H's_rate_over_D's": 2.1}, "400 °C": {"prefactor_THz": 93.0, "log10_of_the_rate_per_second": {"r²SCAN": 7.4, "HSE06": 7.1, "DD-PBE0": 7.0, "HISS": 5.2, "HSE06, relaxed": 7.1}, "range_in_decades": 2.2, "H's_rate_over_D's": 1.8}}}, {"hop": "from H on metal to a hydroxyl", "saddles_on_the_way": 1, "H_moves_Å": [2.32], "film's_change": {"furthest_move": "Sn by 0.42 Å"}, "saddle": {"its_unstable_mode_moves_most": "H", "hydrogen": [{"nearest_O_Å": 1.416, "next_O_Å": 2.22, "between_those_O_Å": 2.86, "nearest_O's_metals": "Sn at 2.09 Å (5 O), In at 2.19 Å (5 O), In at 2.37 Å (6 O)", "its_metals": "Sn at 2.00 Å (5 O), Sn at 2.18 Å (5 O)", "Bader_charge_e": -0.05}], "atoms_within_3.5_Å_of_the_moving_H_xyz": "H 0.00 0.00 0.00; O -0.73 0.55 1.08; Sn 0.73 -1.51 -1.08; Sn 1.07 1.61 1.01; O -1.50 -1.37 -0.89; In -0.14 -1.26 2.16; O 0.18 2.67 -0.64; In 0.59 1.51 -2.39; O 1.00 -2.60 0.88; O 0.76 -0.53 -2.90; O 1.43 0.32 2.74; O 3.13 -0.49 0.89; O -1.59 1.35 -2.72; O 2.88 1.89 0.15; Sn -2.71 -0.30 -2.15; In -3.04 0.97 1.41; O -1.54 -2.73 1.54", "imaginary_wavenumber_cm⁻¹": 1332}, "end": {"hydrogen_is": "a hydroxyl", "hydrogen": [{"nearest_O_Å": 0.999, "next_O_Å": 1.65, "between_those_O_Å": 2.62, "nearest_O's_metals": "In at 2.19 Å (5 O), In at 2.22 Å (6 O), Sn at 2.53 Å (5 O)", "Bader_charge_e": 0.61}], "trapped_electrons": {"of_the_highest_filled_level": "Sn with 5 O has 20% (and gains 0.91 e), Sn with 5 O has 6% (and gains 0.30 e)", "closest_of_those_metals": "Sn–Sn at 3.42 Å, against 3.87 in the perfect film"}}, "end_over_the_start_eV": {"r²SCAN": -0.68, "HSE06": -0.78, "DD-PBE0": -0.77, "HISS": -0.6, "HSE06, relaxed": -0.81}, "barrier_eV": {"r²SCAN": 1.15, "HSE06": 1.18, "DD-PBE0": 1.2, "HISS": 1.47, "HSE06, relaxed": 1.18}, "barrier's_range_across_methods": {"eV": 0.32, "percent_of_their_mean": 26}, "zero-point_change_eV": -0.08, "rates": {"100 °C": {"prefactor_THz": 1000.0, "log10_of_the_rate_per_second": {"r²SCAN": -0.5, "HSE06": -1.0, "DD-PBE0": -1.3, "HISS": -4.8, "HSE06, relaxed": -0.9}, "range_in_decades": 4.3, "H's_rate_over_D's": 4.2}, "250 °C": {"prefactor_THz": 290.0, "log10_of_the_rate_per_second": {"r²SCAN": 3.4, "HSE06": 3.1, "DD-PBE0": 2.9, "HISS": 0.3, "HSE06, relaxed": 3.1}, "range_in_decades": 3.0, "H's_rate_over_D's": 2.2}, "400 °C": {"prefactor_THz": 190.0, "log10_of_the_rate_per_second": {"r²SCAN": 5.7, "HSE06": 5.4, "DD-PBE0": 5.3, "HISS": 3.3, "HSE06, relaxed": 5.5}, "range_in_decades": 2.4, "H's_rate_over_D's": 1.8}}}, {"hop": "H moves among the metals", "saddles_on_the_way": 1, "H_moves_Å": [4.33], "film's_change": {"furthest_move": "O by 1.14 Å", "move_over_0.5_Å": "4 O and 1 Zn", "bonds_broken": "1 In–O and 2 Zn–O", "bonds_made": "1 In–O and 1 Zn–O"}, "saddle": {"its_unstable_mode_moves_most": "H", "hydrogen": [{"nearest_O_Å": 2.275, "its_metals": "In at 1.70 Å (3 O)", "Bader_charge_e": -0.31}], "atoms_within_3.5_Å_of_the_moving_H_xyz": "H 0.00 0.00 0.00; In -1.56 -0.23 0.63; O -0.14 -2.00 -1.08; O 2.05 0.56 -0.89; O 0.37 1.92 1.30; In 2.06 -1.57 -0.84; O -2.22 1.65 -0.17; Sn -0.58 2.71 -0.35; Sn 2.35 1.18 0.97; O 2.31 -1.01 1.29; Sn -0.48 -0.95 -2.80; O -2.70 -1.84 0.00; O 0.67 2.65 -1.87; O -2.35 0.07 2.49; O -2.44 -0.36 -2.39", "imaginary_wavenumber_cm⁻¹": 302}, "end": {"hydrogen_is": "H on metal", "hydrogen": [{"nearest_O_Å": 2.553, "its_metals": "Zn at 1.72 Å (3 O), In at 1.81 Å (5 O)", "Bader_charge_e": -0.41}]}, "end_over_the_start_eV": {"r²SCAN": 1.39, "HSE06": 1.37, "DD-PBE0": 1.37, "HISS": 1.38, "HSE06, relaxed": 1.34}, "barrier_eV": {"r²SCAN": 2.19, "HSE06": 2.08, "DD-PBE0": 2.08, "HISS": 2.07, "HSE06, relaxed": 2.05}, "barrier's_range_across_methods": {"eV": 0.14, "percent_of_their_mean": 6}, "zero-point_change_eV": 0.01, "rates": {"100 °C": {"prefactor_THz": 31.0, "log10_of_the_rate_per_second": {"r²SCAN": -16.1, "HSE06": -14.6, "DD-PBE0": -14.6, "HISS": -14.4, "HSE06, relaxed": -14.2}, "range_in_decades": 1.8, "H's_rate_over_D's": 1.2}, "250 °C": {"prefactor_THz": 41.0, "log10_of_the_rate_per_second": {"r²SCAN": -7.5, "HSE06": -6.4, "DD-PBE0": -6.4, "HISS": -6.3, "HSE06, relaxed": -6.2}, "range_in_decades": 1.3, "H's_rate_over_D's": 1.2}, "400 °C": {"prefactor_THz": 48.0, "log10_of_the_rate_per_second": {"r²SCAN": -2.7, "HSE06": -1.9, "DD-PBE0": -1.9, "HISS": -1.8, "HSE06, relaxed": -1.7}, "range_in_decades": 1.0, "H's_rate_over_D's": 1.2}}}]}], "note_on_the_runs": "A run of rough relaxations has up to four, with the time of all and the steps of the longest.", "run_times": ["rough r²SCAN relaxations of a search, in our DFT code, 9 runs (150 atoms): 312 to 1,232 s each on 4 vCPUs (AMD EPYC, Intel Xeon).", "rough r²SCAN bands, with their saddles and descents, in our DFT code, 19 runs (150 atoms): 551 to 5,126 s each on 4 vCPUs (AMD EPYC, Intel Xeon).", "r²SCAN saddle search and single point, in our DFT code, 3 runs (150 atoms): 431 to 558 s each on 8 vCPUs (Intel Xeon).", "single points in HSE06, DD-PBE0, HISS, with the search for lower states, in our DFT code, 6 runs (150 atoms): 38 to 57 s each on one H100.", "HSE06 saddle search and single point, in our DFT code, 3 runs (150 atoms): 29 to 32 s each on one H100.", "r²SCAN relaxation and single point, in our DFT code, 3 runs (150 atoms): 296 to 445 s each on 8 vCPUs (Intel Xeon).", "HSE06 relaxation and single point, in our DFT code, 3 runs (150 atoms): 25 to 28 s each on one H100.", "the whole cell's rough r²SCAN force constants, by finite differences, in our DFT code, 4 runs (150 atoms): 151 to 206 s each on one H100."]}